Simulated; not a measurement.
{"formula": "Nb3Mn3Ge2Si", "space_group": "P-62m", "property": "magnetocrystalline anisotropy and orbital moments", "method": {"name": "r²SCAN with spin–orbit coupling, in the projected form, by second variation, summed by tetrahedra, without the spins' canting", "program": "dft", "known_error": "On 20 ferromagnetic metals in our tests, given their measured structures and orders, it had the measured easy direction for 16 and the anisotropy constant within a factor of two for 10, but another order can reverse its sign. r²SCAN has no unique form for spins that can tilt. On 60 random magnets with small cells, in the DFT code but with smearing, older PAW data and coarser k-meshes, the spin–orbit part in its multicollinear form, which we trust less, differed from the projected form's by a median of 21%, and had the other sign for 6."}, "notes": ["The anisotropy is for 0 K, and includes the dipolar energy. We haven't tested the orbital moments against measurements.", "The remaining notes are on the crystal's structure and ground state.", "A non-collinear magnetic order, of which none was calculated, may be lower.", "r²SCAN can give a metal moments that are too large, or that the real one lacks, and can choose the wrong order.", "r²SCAN's large moments on Mn made several metals' volumes over 5% too large in our tests."], "caution": "The crystal's structure or ground state is in some doubt; see the notes after the results.", "structure": {"cell": {"a": 6.592, "c": 3.607}, "sites": [["Nb", "3f", 0.4076, 0, 0], ["Mn", "3g", 0.7564, 0, 0.5], ["Ge", "2d", "1/3", "2/3", 0.5], ["Si", "1a", 0, 0, 0]], "relaxed_in": "r²SCAN", "starting_structure": "a guess, made by putting other elements into another crystal's structure, and relaxing or resizing it with learned potentials"}, "values": {"anisotropy_constant_MJ_per_m3": -0.32, "anisotropy_energy_meV_per_magnetic_atom": -0.091, "easy_plane_at_right_angles_to": "c", "direction_is_clear_of_the_k_point_error": true, "orbital_moments_μB": {"spins along c": {"Nb": -0.004, "Mn": 0.024, "Si": -0.001}, "spins along b": {"Nb": 0.0, "Mn": 0.021, "Si": -0.003}}}, "ground_state": {"method": "r²SCAN", "program": "dft", "energy_above_hull_meV_per_atom": 0, "magnetic_order": "antiferromagnetic"}, "notes_on_the_results": {"notes": ["In the calculated order, spins are parallel out to 3.61 Å, and opposed in 2/3 of the Mn–Mn pairs at 4.41 Å and in none at 4.55 Å. The real crystal's pattern can be another.", "Spin–orbit coupling is added to the collinear state by second variation. In r²SCAN the spin moments within atomic spheres are Nb ±0.26 and ±0.10; Mn ±3.18 and ±3.15; Si ±0.09 μB.", "The spins lie in the plane at right angles to c. Along c they cost 0.091 meV per magnetic atom more, so K = −0.323 MJ/m³, to within about 0.042 from the k-points and how they are summed. The order has less symmetry than the crystal, and this is for the domain whose spins are reversed by the shortest step along [110] and kept by that along b.", "In meV per magnetic atom, the energy along b less that along c is made of −0.068 from spin–orbit coupling in second variation with smearing, −0.024 from removing the smearing and +0.000 from the dipolar fields between the atoms (without a sample's shape). Half the change in each element's spin–orbit energy is Nb −0.053, Mn −0.019, Ge +0.003, Si +0.000. That splits what two elements cause together equally between them, and would add up to the first part if second order were exact.", "Orbital moments are means over a site's atoms, projected on orthogonalised (Löwdin) atomic orbitals, in second variation, and positive where parallel to the atom's spin.", "The dipolar part is summed over the spin density of the run without spin–orbit coupling. It leaves out each atom's field on itself, taking an atom to be all the points that lie nearest to it. With touching spheres as the atoms, it would be +0.002 meV per magnetic atom, in place of +0.000.", "In its projected form, r²SCAN sees the spin density only along the direction that is being tested, so a tilt of the spins away from that direction has no exchange field. Symmetry lets the spins cant when they lie along some of these directions. The projected form leaves out the energy of that canting, which can exceed the whole anisotropy, and reverse its sign.", "The finest k-mesh has 1,296 points. The directions' energies are summed on it by tetrahedra, which have no smearing but converge more slowly with the k-mesh. The density, the spin and orbital moments and the elements' shares have a Gaussian smearing of 0.1 eV. The PAW data and the cutoff, of 528 eV, are the defaults of the DFT code.", "The remaining notes are on the crystal's structure and ground state.", "In its magnetic order, a distortion shifts atoms by up to 0.02 Å, which is averaged out in the structure that is given."]}, "run_times": {"this_property": ["r²SCAN single point (18 atoms, 162 k-points, spin-polarised): 52 s on 8 vCPUs (Intel Xeon).", "NumPy and SciPy, dipolar sum over the spin density: 9 s on 8 vCPUs (Intel Xeon).", "r²SCAN single point with force-theorem magnetic anisotropy, continued from the converged state (18 atoms, 162 k-points, 1,296-point k-mesh for the non-self-consistent bands, spin-polarised): 18 min on 8 vCPUs (Intel Xeon).", "Together these used 2.5 vCPU-hours."]}}